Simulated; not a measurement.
{"material": "amorphous Si₉₂Sc₈ oxynitride with 9% N", "family": "silicate, aluminate and oxynitride glasses", "design": {"Al": 0, "Mg": 0, "Sr": 0, "La": 0, "Y": 0, "Sc": 8, "Ta": 0, "Ti": 0, "nitrogen": 9}, "nominal_atomic_percent": {"Si": 31.99, "Sc": 2.78, "O": 59.35, "N": 5.87}, "method": "One small cell of this glass, which a learned potential quenched from the melt. r²SCAN in the DFT code relaxed the atoms without spin, in a cell whose volume the potential had set, and HSE06 was run on the result. A gap lies between a cell's highest filled and lowest empty levels at Γ, so tail and defect states count. The formation energy is from the elements' crystals and O₂ and N₂ molecules, with no correction. The quench is many orders of magnitude faster than any real melt's, and the glass has no hydrogen or pores, so a deposited film may be denser or lighter. This composition may crystallise, unmix or lose nitrogen when it is really melted.", "check_against_measurements": "None of these values has been checked against measurements.", "atoms_in_the_cell": {"N": 4, "O": 47, "Sc": 2, "Si": 25}, "shows_crystalline_order": false, "formation_energy_ev_per_atom": -2.798, "r2scan_gap_ev": 3.933, "hse06_gap_ev": 5.11, "relaxation": {"converged": true, "steps": 7, "energy_change_ev": -0.073, "largest_force_left_ev_per_angstrom": 0.059}, "structure_from_the_learned_potential": {"cubic_cell_side_angstrom": 10.392, "positions_angstrom": {"N": [[6.824, 0.336, 5.526], [6.439, 7.326, 1.265], [2.591, 5.658, 3.362], [2.706, 9.371, 8.435]], "O": [[0.139, 4.771, 3.694], [8.716, 0.449, 7.592], [0.896, 5.528, 1.217], [5.088, 3.905, 7.755], [2.646, 8.359, 2.35], [1.083, 8.745, 4.292], [0.889, 7.446, 9.586], [3.947, 6.224, 1.272], [8.23, 9.36, 0.84], [7.235, 5.901, 3.417], [4.381, 7.928, 9.939], [9.962, 5.134, 9.372], [3.549, 2.478, 4.151], [3.562, 1.684, 7.621], [3.837, 1.591, 1.683], [1.994, 0.57, 3.111], [4.248, 2.764, 9.892], [9.844, 6.904, 5.192], [0.961, 0.987, 7.694], [7.665, 8.491, 6.787], [7.583, 4.42, 8.44], [5.925, 4.051, 4.729], [2.42, 4.018, 8.338], [2.326, 6.594, 7.645], [7.659, 3.297, 2.917], [5.421, 9.029, 7.921], [4.894, 10.33, 3.791], [8.547, 4.542, 5.195], [6.988, 8.534, 3.637], [9.564, 2.656, 8.65], [8.35, 3.57, 0.413], [3.18, 4.714, 6.038], [4.815, 7.073, 3.502], [2.902, 0.09, 5.909], [9.142, 6.941, 0.68], [8.857, 1.309, 1.692], [0.261, 9.624, 1.85], [9.358, 9.604, 5.345], [5.557, 5.516, 9.775], [10.061, 0.374, 9.909], [1.799, 3.217, 2.343], [6.129, 6.423, 7.426], [7.41, 7.803, 9.256], [6.354, 1.907, 0.952], [0.625, 8.445, 7.006], [0.573, 4.88, 6.417], [4.745, 0.177, 10.006]], "Sc": [[4.026, 4.498, 4.398], [4.477, 1.108, 5.403]], "Si": [[7.777, 2.521, 1.505], [10.002, 5.283, 5.144], [5.117, 6.738, 0.32], [3.793, 3.138, 8.396], [1.637, 7.96, 8.202], [2.442, 0.388, 7.41], [2.06, 5.075, 7.105], [4.834, 1.586, 0.44], [8.125, 9.999, 6.333], [9.923, 1.1, 8.456], [1.359, 4.801, 2.618], [8.864, 3.944, 9.307], [6.102, 5.047, 8.318], [4.301, 9.283, 9.097], [2.753, 1.962, 2.803], [6.366, 7.164, 2.962], [1.509, 9.428, 2.895], [3.385, 6.919, 2.638], [6.626, 7.921, 7.848], [7.347, 4.405, 4.089], [6.323, 9.849, 4.235], [0.041, 8.396, 5.471], [7.84, 7.858, 0.422], [9.49, 10.369, 0.991], [0.078, 6.271, 0.023]]}}, "structure_relaxed_by_dft": {"cubic_cell_side_angstrom": 10.392, "positions_angstrom": {"N": [[6.828, 0.305, 5.551], [6.435, 7.313, 1.29], [2.577, 5.643, 3.34], [2.724, 9.373, 8.427]], "O": [[0.109, 4.775, 3.665], [8.726, 0.418, 7.615], [0.887, 5.54, 1.198], [5.097, 3.903, 7.767], [2.652, 8.371, 2.351], [1.104, 8.749, 4.301], [0.871, 7.454, 9.571], [3.927, 6.246, 1.242], [8.217, 9.365, 0.849], [7.25, 5.9, 3.438], [4.426, 7.929, 9.904], [9.946, 5.14, 9.362], [3.529, 2.512, 4.121], [3.576, 1.673, 7.62], [3.822, 1.595, 1.677], [1.983, 0.583, 3.111], [4.25, 2.77, 9.895], [9.869, 6.907, 5.19], [0.961, 0.979, 7.702], [7.702, 8.466, 6.827], [7.592, 4.426, 8.416], [5.941, 4.037, 4.724], [2.429, 4.003, 8.307], [2.336, 6.588, 7.658], [7.672, 3.313, 2.909], [5.44, 9.064, 7.906], [4.885, 10.33, 3.808], [8.559, 4.546, 5.216], [6.949, 8.518, 3.67], [9.567, 2.655, 8.636], [8.337, 3.554, 0.393], [3.232, 4.757, 6.041], [4.802, 6.992, 3.507], [2.875, 0.1, 5.902], [9.136, 6.946, 0.678], [8.848, 1.301, 1.702], [0.25, 9.612, 1.859], [9.366, 9.596, 5.352], [5.587, 5.495, 9.793], [10.052, 0.371, 9.921], [1.756, 3.213, 2.314], [6.109, 6.431, 7.439], [7.36, 7.796, 9.29], [6.344, 1.91, 0.978], [0.658, 8.457, 7.0], [0.614, 4.883, 6.382], [4.754, 0.187, 9.998]], "Sc": [[4.058, 4.563, 4.392], [4.409, 1.137, 5.36]], "Si": [[7.78, 2.521, 1.508], [10.016, 5.285, 5.13], [5.132, 6.735, 0.318], [3.802, 3.132, 8.396], [1.65, 7.956, 8.202], [2.439, 0.395, 7.417], [2.085, 5.077, 7.088], [4.834, 1.591, 0.443], [8.142, 9.972, 6.353], [9.922, 1.094, 8.469], [1.336, 4.801, 2.599], [8.859, 3.939, 9.3], [6.108, 5.051, 8.321], [4.323, 9.294, 9.087], [2.722, 1.983, 2.784], [6.357, 7.143, 2.984], [1.509, 9.436, 2.9], [3.362, 6.909, 2.62], [6.618, 7.925, 7.86], [7.365, 4.401, 4.101], [6.294, 9.832, 4.283], [0.056, 8.395, 5.472], [7.828, 7.857, 0.439], [9.483, 10.367, 1.002], [0.065, 6.278, 0.011]]}}, "run_times": ["a learned potential's quench at 7 K/ps in LAMMPS, 4 melts to a run, 4 runs (397 to 402 atoms): 3,332 to 3,754 s each on 4 vCPUs (AMD EPYC, Intel Xeon).", "a learned potential's quench of 6 small cells in LAMMPS (78 atoms): 188 s on 4 vCPUs (AMD EPYC).", "r²SCAN relaxation, 6 runs (78 to 83 atoms): 40 to 66 s each on 16 vCPUs (Intel Xeon).", "r²SCAN single point, 6 runs (78 to 83 atoms): 6 to 20 s each on 16 vCPUs (Intel Xeon).", "HSE06 single point, 6 runs (78 to 83 atoms): 14 to 37 s each on 16 vCPUs (Intel Xeon)."]}